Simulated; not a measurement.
{"formula": "BaSrGeO4", "space_group": "P2_12_12_1", "property": "infrared spectrum", "method": {"name": "r²SCAN, from the harmonic vibrations at Γ and the Born charges", "program": "dft", "known_error": "In our tests of r²SCAN on 200 measured infrared and Raman lines of 41 crystals, half of the frequencies were within 1.6% and nine in ten within 7%, soft ones worst, but no intensity was compared with a measurement."}, "notes": ["By symmetry, the optical modes are 21A, seen in Raman spectra alone; and 20B1 + 20B2 + 20B3, seen in both Raman and infrared spectra.", "Only a few kinds of bond are examined in naming a mode's motion, so it may also stretch others.", "The lines are at their harmonic, transverse frequencies. Stability away from Γ wasn't calculated. Intensities are areas, averaged over directions and for a mole of the formula as it's written. A relative one has the largest as 100, and is null where symmetry forbids the line. Brackets give the direction of the field that is absorbed. Only the main shares of the kinetic energy are given.", "The remaining notes are on the crystal's structure and ground state.", "The gap in r²SCAN is typically 20 to 30% too narrow, by our tests."], "values": {"infrared_active_lines": 60, "strongest_line_cm-1": 707, "its_intensity_km_per_mol": 483, "total_intensity_km_per_mol": 3935, "highest_polar_longitudinal_frequency_cm-1": 813, "lines": [{"frequency_cm-1": 54, "symmetry": "B2 (∥ b)", "relative_intensity": 1, "raman_active": true, "kinetic_energy": "O 70%, Ba 24%", "motion": "turns GeO₄ groups"}, {"frequency_cm-1": 54, "symmetry": "A", "relative_intensity": null, "raman_active": true, "kinetic_energy": "Ba 57%, O 34%"}, {"frequency_cm-1": 67, "symmetry": "B1 (∥ c)", "relative_intensity": 1, "raman_active": true, "kinetic_energy": "Ba 61%, Ge 19%"}, {"frequency_cm-1": 69, "symmetry": "A", "relative_intensity": null, "raman_active": true, "kinetic_energy": "Ba 80%"}, {"frequency_cm-1": 71, "symmetry": "B3 (∥ a)", "relative_intensity": 3, "raman_active": true, "kinetic_energy": "Ba 77%"}, {"frequency_cm-1": 76, "symmetry": "B1 (∥ c)", "relative_intensity": 0, "raman_active": true, "kinetic_energy": "Ba 78%, Sr 19%"}, {"frequency_cm-1": 77, "symmetry": "A", "relative_intensity": null, "raman_active": true, "kinetic_energy": "Ba 74%"}, {"frequency_cm-1": 85, "symmetry": "B2 (∥ b)", "relative_intensity": 0, "raman_active": true, "kinetic_energy": "Ba 67%, O 21%"}, {"frequency_cm-1": 88, "symmetry": "B3 (∥ a)", "relative_intensity": 0, "raman_active": true, "kinetic_energy": "Ba 81%"}, {"frequency_cm-1": 89, "symmetry": "B1 (∥ c)", "relative_intensity": 7, "raman_active": true, "kinetic_energy": "Ba 30%, O 30%, Ge 24%"}, {"frequency_cm-1": 92, "symmetry": "B2 (∥ b)", "relative_intensity": 0, "raman_active": true, "kinetic_energy": "Ba 80%"}, {"frequency_cm-1": 93, "symmetry": "A", "relative_intensity": null, "raman_active": true, "kinetic_energy": "Ba 35%, O 31%, Sr 26%"}, {"frequency_cm-1": 95, "symmetry": "B3 (∥ a)", "relative_intensity": 23, "raman_active": true, "kinetic_energy": "Ba 53%, O 26%"}, {"frequency_cm-1": 105, "symmetry": "B1 (∥ c)", "relative_intensity": 22, "raman_active": true, "kinetic_energy": "Ba 47%, O 19%, Ge 18%"}, {"frequency_cm-1": 106, "symmetry": "B3 (∥ a)", "relative_intensity": 0, "raman_active": true, "kinetic_energy": "O 89%", "motion": "turns GeO₄ groups"}, {"frequency_cm-1": 112, "symmetry": "A", "relative_intensity": null, "raman_active": true, "kinetic_energy": "O 47%, Sr 24%, Ge 24%"}, {"frequency_cm-1": 113, "symmetry": "B2 (∥ b)", "relative_intensity": 0, "raman_active": true, "kinetic_energy": "Sr 44%, Ba 39%"}, {"frequency_cm-1": 116, "symmetry": "B2 (∥ b)", "relative_intensity": 0, "raman_active": true, "kinetic_energy": "Sr 41%, O 30%, Ge 19%"}, {"frequency_cm-1": 118, "symmetry": "A", "relative_intensity": null, "raman_active": true, "kinetic_energy": "Sr 59%, O 27%"}, {"frequency_cm-1": 122, "symmetry": "A", "relative_intensity": null, "raman_active": true, "kinetic_energy": "Sr 71%"}, {"frequency_cm-1": 123, "symmetry": "B3 (∥ a)", "relative_intensity": 2, "raman_active": true, "kinetic_energy": "Sr 51%, O 32%"}, {"frequency_cm-1": 129, "symmetry": "B1 (∥ c)", "relative_intensity": 0, "raman_active": true, "kinetic_energy": "O 81%", "motion": "turns GeO₄ groups"}, {"frequency_cm-1": 132, "symmetry": "B2 (∥ b)", "relative_intensity": 2, "raman_active": true, "kinetic_energy": "Sr 60%, O 22%"}, {"frequency_cm-1": 135, "symmetry": "A", "relative_intensity": null, "raman_active": true, "kinetic_energy": "Sr 58%, O 20%, Ge 17%"}, {"frequency_cm-1": 140, "symmetry": "A", "relative_intensity": null, "raman_active": true, "kinetic_energy": "O 65%, Ba 17%", "motion": "turns GeO₄ groups"}, {"frequency_cm-1": 141, "symmetry": "B2 (∥ b)", "relative_intensity": 2, "raman_active": true, "kinetic_energy": "Sr 79%"}, {"frequency_cm-1": 145, "symmetry": "B1 (∥ c)", "relative_intensity": 3, "raman_active": true, "kinetic_energy": "O 72%, Ge 20%", "motion": "turns GeO₄ groups"}, {"frequency_cm-1": 148, "symmetry": "B3 (∥ a)", "relative_intensity": 7, "raman_active": true, "kinetic_energy": "O 53%, Sr 33%"}, {"frequency_cm-1": 155, "symmetry": "B1 (∥ c)", "relative_intensity": 3, "raman_active": true, "kinetic_energy": "Sr 58%, O 30%"}, {"frequency_cm-1": 158, "symmetry": "B3 (∥ a)", "relative_intensity": 2, "raman_active": true, "kinetic_energy": "O 47%, Sr 32%"}, {"frequency_cm-1": 159, "symmetry": "B2 (∥ b)", "relative_intensity": 64, "raman_active": true, "kinetic_energy": "O 37%, Ge 30%, Ba 17%", "motion": "shifts GeO₄ groups"}, {"frequency_cm-1": 165, "symmetry": "B1 (∥ c)", "relative_intensity": 18, "raman_active": true, "kinetic_energy": "Sr 56%, O 34%"}, {"frequency_cm-1": 166, "symmetry": "B3 (∥ a)", "relative_intensity": 26, "raman_active": true, "kinetic_energy": "Sr 59%, O 23%"}, {"frequency_cm-1": 171, "symmetry": "A", "relative_intensity": null, "raman_active": true, "kinetic_energy": "O 64%, Ge 19%, Sr 17%"}, {"frequency_cm-1": 178, "symmetry": "B1 (∥ c)", "relative_intensity": 25, "raman_active": true, "kinetic_energy": "Sr 52%, O 33%"}, {"frequency_cm-1": 179, "symmetry": "B3 (∥ a)", "relative_intensity": 8, "raman_active": true, "kinetic_energy": "O 63%, Ge 19%, Sr 17%", "motion": "turns GeO₄ groups"}, {"frequency_cm-1": 180, "symmetry": "A", "relative_intensity": null, "raman_active": true, "kinetic_energy": "O 63%, Ge 28%"}, {"frequency_cm-1": 183, "symmetry": "B2 (∥ b)", "relative_intensity": 2, "raman_active": true, "kinetic_energy": "Ge 52%, O 34%", "motion": "shifts GeO₄ groups"}, {"frequency_cm-1": 192, "symmetry": "B1 (∥ c)", "relative_intensity": 4, "raman_active": true, "kinetic_energy": "O 48%, Sr 26%"}, {"frequency_cm-1": 193, "symmetry": "B2 (∥ b)", "relative_intensity": 10, "raman_active": true, "kinetic_energy": "O 78%", "motion": "turns GeO₄ groups"}, {"frequency_cm-1": 194, "symmetry": "B3 (∥ a)", "relative_intensity": 4, "raman_active": true, "kinetic_energy": "O 44%, Ge 41%", "motion": "shifts GeO₄ groups"}, {"frequency_cm-1": 195, "symmetry": "A", "relative_intensity": null, "raman_active": true, "kinetic_energy": "O 56%, Ge 20%"}, {"frequency_cm-1": 199, "symmetry": "B3 (∥ a)", "relative_intensity": 3, "raman_active": true, "kinetic_energy": "Sr 51%, O 23%, Ge 17%"}, {"frequency_cm-1": 203, "symmetry": "B2 (∥ b)", "relative_intensity": 0, "raman_active": true, "kinetic_energy": "O 85%", "motion": "turns GeO₄ groups"}, {"frequency_cm-1": 205, "symmetry": "B1 (∥ c)", "relative_intensity": 3, "raman_active": true, "kinetic_energy": "O 69%, Sr 16%", "motion": "turns GeO₄ groups"}, {"frequency_cm-1": 271, "symmetry": "A", "relative_intensity": null, "raman_active": true, "kinetic_energy": "O 97%", "motion": "bends GeO₄ groups"}, {"frequency_cm-1": 273, "symmetry": "B3 (∥ a)", "relative_intensity": 0, "raman_active": true, "kinetic_energy": "O 98%", "motion": "bends GeO₄ groups"}, {"frequency_cm-1": 296, "symmetry": "B2 (∥ b)", "relative_intensity": 0, "raman_active": true, "kinetic_energy": "O 95%", "motion": "bends GeO₄ groups"}, {"frequency_cm-1": 298, "symmetry": "A", "relative_intensity": null, "raman_active": true, "kinetic_energy": "O 97%", "motion": "bends GeO₄ groups"}, {"frequency_cm-1": 304, "symmetry": "B1 (∥ c)", "relative_intensity": 0, "raman_active": true, "kinetic_energy": "O 94%", "motion": "bends GeO₄ groups"}, {"frequency_cm-1": 320, "symmetry": "B1 (∥ c)", "relative_intensity": 22, "raman_active": true, "kinetic_energy": "O 77%, Ge 23%", "motion": "bends GeO₄ groups"}, {"frequency_cm-1": 326, "symmetry": "B3 (∥ a)", "relative_intensity": 31, "raman_active": true, "kinetic_energy": "O 80%, Ge 20%", "motion": "bends GeO₄ groups"}, {"frequency_cm-1": 326, "symmetry": "B2 (∥ b)", "relative_intensity": 16, "raman_active": true, "kinetic_energy": "O 87%", "motion": "bends GeO₄ groups"}, {"frequency_cm-1": 329, "symmetry": "A", "relative_intensity": null, "raman_active": true, "kinetic_energy": "O 72%, Ge 27%", "motion": "bends GeO₄ groups"}, {"frequency_cm-1": 336, "symmetry": "B2 (∥ b)", "relative_intensity": 52, "raman_active": true, "kinetic_energy": "O 75%, Ge 24%", "motion": "bends GeO₄ groups"}, {"frequency_cm-1": 337, "symmetry": "B3 (∥ a)", "relative_intensity": 27, "raman_active": true, "kinetic_energy": "O 80%, Ge 18%", "motion": "bends GeO₄ groups"}, {"frequency_cm-1": 348, "symmetry": "B1 (∥ c)", "relative_intensity": 39, "raman_active": true, "kinetic_energy": "O 68%, Ge 31%", "motion": "bends GeO₄ groups"}, {"frequency_cm-1": 356, "symmetry": "A", "relative_intensity": null, "raman_active": true, "kinetic_energy": "O 73%, Ge 26%", "motion": "bends GeO₄ groups"}, {"frequency_cm-1": 363, "symmetry": "B1 (∥ c)", "relative_intensity": 0, "raman_active": true, "kinetic_energy": "O 84%", "motion": "bends GeO₄ groups"}, {"frequency_cm-1": 383, "symmetry": "B3 (∥ a)", "relative_intensity": 2, "raman_active": true, "kinetic_energy": "O 81%", "motion": "bends GeO₄ groups"}, {"frequency_cm-1": 384, "symmetry": "B2 (∥ b)", "relative_intensity": 1, "raman_active": true, "kinetic_energy": "O 81%, Ge 18%", "motion": "bends GeO₄ groups"}, {"frequency_cm-1": 390, "symmetry": "A", "relative_intensity": null, "raman_active": true, "kinetic_energy": "O 73%, Ge 24%", "motion": "bends GeO₄ groups"}, {"frequency_cm-1": 398, "symmetry": "B1 (∥ c)", "relative_intensity": 5, "raman_active": true, "kinetic_energy": "O 79%, Ge 19%", "motion": "bends GeO₄ groups"}, {"frequency_cm-1": 403, "symmetry": "B2 (∥ b)", "relative_intensity": 6, "raman_active": true, "kinetic_energy": "O 85%", "motion": "bends GeO₄ groups"}, {"frequency_cm-1": 406, "symmetry": "B3 (∥ a)", "relative_intensity": 4, "raman_active": true, "kinetic_energy": "O 79%, Ge 18%", "motion": "bends GeO₄ groups"}, {"frequency_cm-1": 691, "symmetry": "A", "relative_intensity": null, "raman_active": true, "kinetic_energy": "O 81%, Ge 19%", "motion": "stretches Ge–O antisymmetrically"}, {"frequency_cm-1": 696, "symmetry": "B1 (∥ c)", "relative_intensity": 49, "raman_active": true, "kinetic_energy": "O 82%, Ge 18%", "motion": "stretches Ge–O antisymmetrically"}, {"frequency_cm-1": 707, "symmetry": "B2 (∥ b)", "relative_intensity": 30, "raman_active": true, "kinetic_energy": "O 84%, Ge 16%", "motion": "stretches Ge–O antisymmetrically"}, {"frequency_cm-1": 707, "symmetry": "B3 (∥ a)", "relative_intensity": 100, "raman_active": true, "kinetic_energy": "O 84%, Ge 16%", "motion": "stretches Ge–O antisymmetrically"}, {"frequency_cm-1": 709, "symmetry": "A", "relative_intensity": null, "raman_active": true, "kinetic_energy": "O 84%, Ge 16%", "motion": "stretches Ge–O antisymmetrically"}, {"frequency_cm-1": 710, "symmetry": "B3 (∥ a)", "relative_intensity": 0, "raman_active": true, "kinetic_energy": "O 82%, Ge 17%", "motion": "stretches Ge–O antisymmetrically"}, {"frequency_cm-1": 715, "symmetry": "B1 (∥ c)", "relative_intensity": 34, "raman_active": true, "kinetic_energy": "O 85%, Ge 15%", "motion": "stretches Ge–O antisymmetrically"}, {"frequency_cm-1": 723, "symmetry": "B2 (∥ b)", "relative_intensity": 65, "raman_active": true, "kinetic_energy": "O 86%", "motion": "stretches Ge–O"}, {"frequency_cm-1": 745, "symmetry": "A", "relative_intensity": null, "raman_active": true, "kinetic_energy": "O 81%, Ge 19%", "motion": "stretches Ge–O antisymmetrically"}, {"frequency_cm-1": 746, "symmetry": "B1 (∥ c)", "relative_intensity": 19, "raman_active": true, "kinetic_energy": "O 86%", "motion": "stretches Ge–O antisymmetrically"}, {"frequency_cm-1": 756, "symmetry": "B3 (∥ a)", "relative_intensity": 10, "raman_active": true, "kinetic_energy": "O 82%, Ge 18%", "motion": "stretches Ge–O antisymmetrically"}, {"frequency_cm-1": 766, "symmetry": "B2 (∥ b)", "relative_intensity": 37, "raman_active": true, "kinetic_energy": "O 84%, Ge 15%", "motion": "stretches Ge–O antisymmetrically"}, {"frequency_cm-1": 768, "symmetry": "A", "relative_intensity": null, "raman_active": true, "kinetic_energy": "O 99%", "motion": "stretches Ge–O symmetrically"}, {"frequency_cm-1": 773, "symmetry": "B3 (∥ a)", "relative_intensity": 6, "raman_active": true, "kinetic_energy": "O 97%", "motion": "stretches Ge–O"}, {"frequency_cm-1": 779, "symmetry": "B2 (∥ b)", "relative_intensity": 7, "raman_active": true, "kinetic_energy": "O 93%", "motion": "stretches Ge–O"}, {"frequency_cm-1": 781, "symmetry": "B1 (∥ c)", "relative_intensity": 0, "raman_active": true, "kinetic_energy": "O 94%", "motion": "stretches Ge–O"}]}, "structure": {"cell": {"a": 5.917, "b": 7.406, "c": 10.024}, "sites": [["Ba", "4a", 0.0153, 0.0851, 0.419], ["Sr", "4a", 0.018, 0.2475, 0.7995], ["Ge", "4a", 0.0163, 0.5301, 0.4166], ["O", "4a", 0.0049, 0.4154, 0.5713], ["O", "4a", 0.0954, 0.7538, 0.4447], ["O", "4a", 0.2385, 0.4377, 0.3217], ["O", "4a", 0.2376, 0.9879, 0.169]], "relaxed_in": "r²SCAN", "starting_structure": "a guess, made by putting other elements into another crystal's structure, and relaxing or resizing it with learned potentials"}, "ground_state": {"method": "r²SCAN", "program": "dft", "energy_above_hull_meV_per_atom": 0, "magnetic_order": "none"}, "notes_on_the_results": {"notes": ["The Born charges, as means over directions and each element's atoms, are 2.71 for Ba, 2.57 for Sr, 2.93 for Ge and −2.05 for O. A line's dipole needn't follow from the mean Born charges, since their principal values run from −2.91 to −1.47 for O."]}, "run_times": {"this_property": ["r²SCAN DFPT Γ-point phonons, permittivity and Born charges with their ground state (28 atoms, 24 k-points, further k-points of its own for the field's response): 88 s on 16 vCPUs (AMD EPYC)."]}}